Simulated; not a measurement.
{"film": "amorphous In–Ga–Zn oxide (In:Ga:Zn = 1:3:6)", "defect": "one added F", "series": "Added F atoms in amorphous In–Ga–Zn oxide (In:Ga:Zn = 1:3:6), from site to site", "method": "Plane-wave PAW DFT in our DFT code, at the one k-point (¼, ¼, ¼) and at the film's own fixed lattice. r²SCAN found the structures, with the middle of a smooth cutoff at 330 eV in the searches and then at 540 eV. HSE06, DD-PBE0 and HISS are single points at those structures, at 510 eV. DD-PBE0 has 1/ε∞ = 0.288 of exact exchange, by the film's calculated ε∞, and HISS is a double range-separated hybrid. An even number of electrons was relaxed without spin, and then tested for a lower magnetic state in r²SCAN, but not in the hybrids. \"HSE06, relaxed\" is no single point, but has each structure converged again in HSE06. At each charge DFT relaxed starting structures about the site. Where a first round of those gave a form of the wanted sort, with an even number of electrons, a learned potential proposed more. The lowest form of that sort was taken, which needn't be the lowest in the cell. Where hops were searched, it then settled, step by step, into any lower minimum that it reaches with its charge kept, either over less than 0.2 eV or, if that minimum is no hop away, by a way no higher than its lowest hop. The film wasn't annealed about it. Only the ion F⁻ was searched, between the film's atoms or in the place of an O that it pushes out. The first starts lay within about 3.5 Å of the chosen O, and were followed wherever they relaxed to. A hop moves the defect by over 1.5 Å, or changes which anions are bonded to each other. It keeps its charge all the way, and in r²SCAN has a barrier back of at least 0.15 eV. Ways on which the charge leaves for a band weren't aimed at, and don't count. A move of under 2.5 Å counts only if the ion both loses a metal and gains one. Changing places with an O was hardly searched. A hop may only cross the void that it's in, and leaving that can take several times as much, so the lowest doesn't show how mobile it is. A hop's barrier is r²SCAN's highest saddle over the start, with no zero-point energy or correction for images. Where it has several, those within 0.1 eV of that one were tested too, and some lower ones, as where its prefactor is large. Its rate adds the waiting time over any of them that lengthens the wait by a quarter or more in some method. An untested one may still be the slowest. A rate is along that one way, and counts no time in any minimum but the start. A hop's end may fall further. A single hop may be undone, so these aren't the activation energies of diffusion. Climbing-image nudged elastic bands (NEBs) ran towards the likeliest neighbouring minima. A saddle was sought at each hump, and any that converged was relaxed down both sides, until saddles, or NEBs with no hump, joined the two ends, or a few rounds had run. The lowest hops found are given, with each sort of end in turn. Rates are from harmonic transition-state theory with quantum modes and no thermal expansion, times Skodje and Truhlar's tunnelling factor for a parabolic barrier. A prefactor is one saddle's rate divided by exp(−barrier/kT), so it includes the zero-point energy, which the barrier leaves out. Every method's rate has r²SCAN's prefactor, in which any other mode within 15 cm⁻¹ of zero counts as 15. The modes are the whole cell's, at the lower cutoff. Structures and charges are r²SCAN's. A way that was still unjoined after a few rounds of NEBs was dropped, unless those put it under every joined hop, in which case more were run. In, Ga and Zn count as bonded to O, F or N within 2.65, 2.35 and 2.5 Å, and to Cl within 0.35 more. Two anions are bonded within 2.1 Å, or 2.3 with Cl. A metal's count of O leaves out an added O₂. Its bond to O is broken or made if it passes that length by 0.15 Å on both sides.", "film's_making": "The film is modelled by 8 cubic, periodic and stoichiometric cells of 154 atoms, with no surface and no hydrogen of their own. A learned potential cooled each from a melt, at 10 K/ps from 1,900 to 700 K, at no pressure. r²SCAN relaxed the cells to zero pressure, though a cube keeps a shear stress of about 1 GPa, and aged them: it put a vacancy (neutral, and +2) or a proton at each O, or a hydride beside each metal atom, relaxed, undid that and relaxed again, and kept any form that was over 0.04 eV lower with no O–O or metal–metal bond. A wider search can still find lower ones. A sputtered or ALD film isn't made so, and its structure may differ.", "known_errors": "At 14 sites of seven such defects in two compositions, r²SCAN's search was repeated with about twice the starts and paths. Two, of F and Cl in an O's place, found lower starts and hadn't ended. Of the others' 14 lowest barriers, eight stayed within 0.05 eV, and six fell, by 3 to 23%, so a lower hop is often missed. Converged again in cells four times as large, in r²SCAN at the lower cutoff, 13 barriers moved by 0.06 eV (root mean square; 4% of their mean), and one of them by about 20%. Another, which moves 26 atoms, didn't converge there. At the same structures, 94 r²SCAN barriers, none of them O₂'s, differed in VASP by 0.05 eV (root mean square; 4% of their mean), and the oxide ion's by 9%. Against the RPA at the same structures, 131 barriers of F, Cl, N₂ and the oxide ion differed by 8% in r²SCAN, 4% in HSE06, 5% in DD-PBE0 and 14% in HISS (root mean squares, over their mean of 1.3 eV). These defects' prefactors weren't tested, and nor was the harmonic approximation.", "lab_check": "We know of no measured barrier or rate that is surely this defect's, so these values are unchecked.", "cell": {"atoms": "In7 Ga21 Zn42 O84", "side_Å": 12.53, "film's_density_g/cm³": 5.44}, "site": "cell 3, site 112, an O that was chosen at random, apart from its cell's others", "charges": [{"charge": "−1", "start": {"it_is": "a fluoride ion", "its_anions": [{"atom": "F", "its_metals_(and_how_many_O_each_has)": "Ga at 1.99 Å (4 O), Zn at 2.18 Å (4 O)", "Bader_charge_e": -0.82}]}, "search": "21 relaxations at neighbouring places, 22 NEBs and 18 saddles, some of which may be the same", "hops": [{"hop": "F moves to another place", "its_move_Å": 3.3, "its_metals": {"kept": "Ga", "lost": "Zn", "gained": "GaZn"}, "saddles_on_the_way": 2, "film's_change": {"furthest_move": "F by 3.30 Å", "move_over_0.5_Å": "1 F, 2 O and 1 Zn", "bonds_broken": "1 In–O and 2 Zn–O", "bonds_made": "2 Zn–O"}, "saddle": {"its_unstable_mode_moves_most": "F", "its_anions": [{"atom": "F", "its_metals_(and_how_many_O_each_has)": "Ga at 1.90 Å (4 O), Zn at 2.20 Å (4 O)", "Bader_charge_e": -0.81}], "atoms_within_3.5_Å_of_the_moving_F_xyz": "F 0.00 0.00 0.00; Ga -0.15 1.67 -0.89; Zn 1.39 -1.05 -1.35; O 1.66 1.03 -1.54; O -2.01 1.51 -0.25; O -1.51 -1.25 1.63; Ga -2.48 -0.01 0.63; O 1.15 -2.39 0.08; Ga -0.61 -2.54 0.72; O 0.31 -1.11 -2.98; O -0.72 1.75 -2.63; Zn 2.37 -1.68 1.49; O 0.02 3.34 0.00", "imaginary_wavenumber_cm⁻¹": 59}, "end": {"it_is": "a fluoride ion", "its_anions": [{"atom": "F", "its_metals_(and_how_many_O_each_has)": "Zn at 2.14 Å (3 O), Ga at 2.14 Å (4 O), Ga at 2.15 Å (4 O)", "Bader_charge_e": -0.81}]}, "end_over_the_start_eV": {"r²SCAN": 0.86, "HSE06": 0.93, "DD-PBE0": 0.97, "HISS": 1.04, "HSE06, relaxed": 0.92}, "barrier_eV": {"r²SCAN": 1.08, "HSE06": 1.12, "DD-PBE0": 1.14, "HISS": 1.18, "HSE06, relaxed": 1.12}, "barrier's_range_across_methods": {"eV": 0.1, "percent_of_their_mean": 9}, "zero-point_change_eV": 0.0, "other_saddles_that_slow_it": [{"over_r²SCAN's_highest_eV": {"r²SCAN": -0.03, "HSE06": -0.03, "DD-PBE0": -0.03, "HISS": -0.09}, "imaginary_wavenumber_cm⁻¹": 32, "zero-point_change_eV": 0.01, "prefactor_THz": {"100 °C": 1.7, "250 °C": 1.8, "400 °C": 1.9}}], "rates": {"100 °C": {"prefactor_THz": 1.7, "log10_of_the_rate_per_second": {"r²SCAN": -2.5, "HSE06": -3.0, "DD-PBE0": -3.3, "HISS": -3.7, "HSE06, relaxed": -3.0}, "range_in_decades": 1.2}, "250 °C": {"prefactor_THz": 1.8, "log10_of_the_rate_per_second": {"r²SCAN": 1.7, "HSE06": 1.3, "DD-PBE0": 1.1, "HISS": 0.8, "HSE06, relaxed": 1.3}, "range_in_decades": 0.8}, "400 °C": {"prefactor_THz": 1.8, "log10_of_the_rate_per_second": {"r²SCAN": 4.0, "HSE06": 3.7, "DD-PBE0": 3.5, "HISS": 3.3, "HSE06, relaxed": 3.7}, "range_in_decades": 0.6}}, "notes": ["Its rates count the other saddle given too, while the barrier and the prefactor beside them are those of r²SCAN's highest alone. A height over it is from single points at both saddles, as the search left them, with spin tested only at a narrow gap. Relaxed HSE06 takes HSE06's."]}, {"hop": "F moves to another place", "its_move_Å": 3.13, "its_metals": {"kept": "Zn", "lost": "Ga", "gained": "GaZn2"}, "saddles_on_the_way": 1, "film's_change": {"furthest_move": "F by 3.13 Å", "move_over_0.5_Å": "1 F and 1 O", "bonds_made": "2 Zn–O"}, "saddle": {"its_unstable_mode_moves_most": "F", "its_anions": [{"atom": "F", "its_metals_(and_how_many_O_each_has)": "Zn at 2.02 Å (4 O), Zn at 2.20 Å (4 O), Zn at 2.50 Å (4 O)", "Bader_charge_e": -0.81}], "atoms_within_3.5_Å_of_the_moving_F_xyz": "F 0.00 0.00 0.00; Zn 1.70 -0.51 -0.96; Zn 0.04 -1.77 1.31; Zn -1.88 0.79 1.43; Zn 0.11 2.33 -1.00; O 1.07 -2.30 -0.23; O -0.54 -0.23 2.52; O -1.44 2.25 0.26; O 1.31 1.14 -2.08; Ga -2.45 -0.76 -1.26; O -1.67 0.55 -2.32; O -2.95 -0.53 0.48; Ga 0.94 0.76 3.08; O -1.69 -2.40 -1.71; Zn 0.02 0.35 -3.40; In 0.48 -2.71 -2.14", "imaginary_wavenumber_cm⁻¹": 82}, "end": {"it_is": "a fluoride ion", "its_anions": [{"atom": "F", "its_metals_(and_how_many_O_each_has)": "Ga at 1.98 Å (4 O), Zn at 2.15 Å (4 O), Zn at 2.41 Å (4 O), Zn at 2.50 Å (4 O)", "Bader_charge_e": -0.81}]}, "end_over_the_start_eV": {"r²SCAN": 0.87, "HSE06": 0.91, "DD-PBE0": 0.93, "HISS": 1.03, "HSE06, relaxed": 0.91}, "barrier_eV": {"r²SCAN": 1.09, "HSE06": 1.13, "DD-PBE0": 1.14, "HISS": 1.21, "HSE06, relaxed": 1.13}, "barrier's_range_across_methods": {"eV": 0.12, "percent_of_their_mean": 10}, "zero-point_change_eV": -0.03, "rates": {"100 °C": {"prefactor_THz": 30.0, "log10_of_the_rate_per_second": {"r²SCAN": -1.3, "HSE06": -1.8, "DD-PBE0": -2.0, "HISS": -2.9, "HSE06, relaxed": -1.8}, "range_in_decades": 1.6}, "250 °C": {"prefactor_THz": 28.0, "log10_of_the_rate_per_second": {"r²SCAN": 2.9, "HSE06": 2.6, "DD-PBE0": 2.4, "HISS": 1.8, "HSE06, relaxed": 2.6}, "range_in_decades": 1.2}, "400 °C": {"prefactor_THz": 28.0, "log10_of_the_rate_per_second": {"r²SCAN": 5.3, "HSE06": 5.0, "DD-PBE0": 4.9, "HISS": 4.4, "HSE06, relaxed": 5.0}, "range_in_decades": 0.9}}}], "barriers_of_the_other_hops_that_were_found,_in_r²SCAN_at_the_lower_cutoff_eV": [1.31, 1.39, 1.75, 2.17, 2.2, 2.61]}], "note_on_the_runs": "A run of rough relaxations has up to four, with the time of all and the steps of the longest.", "run_times": ["rough r²SCAN relaxations of a search, in our DFT code, 6 runs (155 atoms): 362 to 2,245 s each on 4 vCPUs (AMD EPYC, Intel Xeon).", "rough r²SCAN bands, with their saddles and descents, in our DFT code, 22 runs (155 atoms): 278 to 3,236 s each on 4 vCPUs (AMD EPYC, AMD EPYC 9755, Intel Xeon).", "r²SCAN saddle search and single point, in our DFT code, 2 runs (155 atoms): 195 to 276 s each on 8 vCPUs (AMD EPYC, AMD EPYC 9755).", "single points in HSE06, DD-PBE0, HISS, with the search for lower states, in our DFT code (155 atoms): 956 s on 16 vCPUs (AMD EPYC 9755).", "HSE06 saddle search and single point, in our DFT code (155 atoms): 25 s on one H100.", "r²SCAN relaxation and single point, in our DFT code, 2 runs (155 atoms): 156 to 189 s each on 8 vCPUs (AMD EPYC, AMD EPYC 9755).", "single points in HSE06, DD-PBE0, HISS, with the search for lower states, in our DFT code, 3 runs (155 atoms): 37 to 51 s each on one H100.", "HSE06 relaxation and single point, in our DFT code (155 atoms): 576 s on 16 vCPUs (AMD EPYC 9755).", "the whole cell's rough r²SCAN force constants, by finite differences, in our DFT code, 3 runs (155 atoms): 169 to 241 s each on one H100.", "the whole cell's rough r²SCAN force constants, by finite differences, in our DFT code (155 atoms): 18,084 s on 4 vCPUs (Intel Xeon).", "HSE06 saddle search and single point, in our DFT code (155 atoms): 1,366 s on 16 vCPUs (Intel Xeon).", "HSE06 relaxation and single point, in our DFT code (155 atoms): 21 s on one H100.", "single points in r²SCAN, HSE06, DD-PBE0, HISS, with the search for lower states, in our DFT code, 2 runs (155 atoms): 47 to 54 s each on one H100."]}